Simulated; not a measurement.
{"series": "Single impacts of He on bare W(100), along the normal, aimed at point 1 of an evenly scattered sequence", "what_changes": "the impact's energy", "about": "These values are gathered from the members' own records, and the series may have further members that aren't given here. A pair of members is compared in the methods that have both. The methods disagree on it if two put it in opposite orders, each by more than any stated margin, and it's otherwise too close to tell if one is within that margin. Signs are counted likewise. A percentage is null where the mean size is within the margin. Agreement between methods doesn't show that they're right.", "quantities": [{"quantity": "the share of its energy that the projectile takes away, in %", "methods_and_checks": ["Each value is from one trajectory of a neutral atom into a slab at rest, by Born–Oppenheimer dynamics in VASP in the functional that is named. In r²SCAN this method passed our check against measured scattering and trapping of noble gases on Pt and W, which doesn't test damage or sputtering. The periodic cells are small, which can change what leaves and the damage. Such cells were tested against much larger ones with Ar, on a learned potential. Where either cell lost an atom off its top, both lost as many in about 70%. The counts of broken bonds differed by 28% of their mean. Bonds are judged by distance."], "members": [{"member": "8 eV", "note": "In r²SCAN: The He is reflected, and keeps 7.52 eV (94.0% of its energy). Nothing else leaves within 127 fs. No bond is left broken or new.", "r²SCAN": 94.0}, {"member": "15 eV", "note": "In r²SCAN: The He is reflected, and keeps 13.53 eV (90.2% of its energy). Nothing else leaves within 109 fs. No bond is left broken or new.", "r²SCAN": 90.2}, {"member": "25 eV", "note": "In r²SCAN: The He is reflected, and keeps 23.21 eV (92.8% of its energy). Nothing else leaves within 100 fs. No bond is left broken or new.", "r²SCAN": 92.8}]}, {"quantity": "the projectile's greatest depth beneath the host's highest atom, in Å", "methods_and_checks": ["Each value is from one trajectory of a neutral atom into a slab at rest, by Born–Oppenheimer dynamics in VASP in the functional that is named. In r²SCAN this method passed our check against measured scattering and trapping of noble gases on Pt and W, which doesn't test damage or sputtering."], "members": [{"member": "8 eV", "r²SCAN": -0.02}, {"member": "15 eV", "r²SCAN": 0.41}, {"member": "25 eV", "r²SCAN": 0.7}]}, {"quantity": "the greatest kinetic energy of any of the slab's atoms, in eV", "methods_and_checks": ["Each value is from one trajectory of a neutral atom into a slab at rest, by Born–Oppenheimer dynamics in VASP in the functional that is named. In r²SCAN this method passed our check against measured scattering and trapping of noble gases on Pt and W, which doesn't test damage or sputtering."], "members": [{"member": "8 eV", "r²SCAN": 0.13}, {"member": "15 eV", "r²SCAN": 0.6}, {"member": "25 eV", "r²SCAN": 1.35}]}, {"quantity": "the potential energy at the step with the greatest force on the projectile, in eV", "methods_and_checks": ["Single points in VASP on structures from one r²SCAN trajectory for each member, counted from the slab at rest and the projectile far away. All the methods share those structures, and what an impact leaves is partly chance, so their agreement doesn't make a jump between members a trend. No such energy has been checked against a measurement."], "members": [{"member": "8 eV", "r²SCAN": 4.01, "r²SCAN+rVV10": 3.96, "PBEsol": 3.69, "RPBE": 4.32}, {"member": "15 eV", "r²SCAN": 10.06, "r²SCAN+rVV10": 9.98, "PBEsol": 9.6, "RPBE": 10.44}, {"member": "25 eV", "r²SCAN": 20.14, "r²SCAN+rVV10": 20.09, "PBEsol": 19.59, "RPBE": 20.58}], "agreement": {"margin": 0.2, "all methods": {"on_each_member's_sign": {"agree": 3, "disagree": 0}, "on_each_pair's_order": {"agree": 3, "disagree": 0}}, "r²SCAN+rVV10 against r²SCAN": {"on_each_member's_sign": {"agree": 3, "disagree": 0}, "on_each_pair's_order": {"agree": 3, "disagree": 0}, "mean_difference": -0.06, "mean_absolute_difference_as_percent_of_the_mean_size": 0.5, "mean_absolute_difference_in_changes_between_members_as_percent_of_their_mean_size": 0.2}, "PBEsol against r²SCAN": {"on_each_member's_sign": {"agree": 3, "disagree": 0}, "on_each_pair's_order": {"agree": 3, "disagree": 0}, "mean_difference": -0.443, "mean_absolute_difference_as_percent_of_the_mean_size": 3.9, "mean_absolute_difference_in_changes_between_members_as_percent_of_their_mean_size": 1.4}, "RPBE against r²SCAN": {"on_each_member's_sign": {"agree": 3, "disagree": 0}, "on_each_pair's_order": {"agree": 3, "disagree": 0}, "mean_difference": 0.377, "mean_absolute_difference_as_percent_of_the_mean_size": 3.3, "mean_absolute_difference_in_changes_between_members_as_percent_of_their_mean_size": 0.8}}}]}